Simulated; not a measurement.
{"property": "local vibrational modes of a defect", "host": "4H-SiC", "formula": "SiC", "defect": "P on a site of Si paired with Ti on a site of Si", "symbol": "P_Si–Ti_Si", "charge": "+1", "space_group_of_the_host": "P6_3mc", "series": ["Local modes of P on a site of Si paired with another defect, in 4H-SiC", "Local modes of P_Si–Ti_Si in 4H-SiC, by charge", "Local modes of P_Si–Ti_Si(+1) across hosts"], "method": "Every value is calculated by DFT, and not measured, in the plane-wave PAW program VASP 6.6.1, and is in the meta-GGA r²SCAN unless it's under another method's name. The cell has 96 sites, on the lattice of r²SCAN in our DFT code, with one mean-value k-point, a cutoff of 500 eV and the PAW files C_GW_new, P_GW, Si and Ti_sv_GW. Its charge has a uniform background, and its forces no correction for that. Each run began with a rough one in PBEsol, from neutral atoms, whose mismatch in charge can set off a BRMIX warning there. The form and spin that it starts from were the lowest at this charge in HSE06, in a search of many sites, shapes and spins in our DFT code, on an earlier build, in which this charge is stable for some Fermi levels. That leaves out states whose carrier spreads into the host's bands. Such a search misses a lower form in about 4% of cases. r²SCAN relaxed that start, and moved the light atom (P#1) by ±0.02 Å along three axes. The other force constants began as the perfect supercell's in r²SCAN, with guessed springs for new bonds. Those that a local mode needs were then calculated, by further moves along it, until at least 95% of it lay along calculated moves. That analysis is by our own code. To compare methods, the screened hybrid HSE06 and the GGAs PBEsol and RPBE were each set to relax the defect in that cell, and to move one light atom there along its stiffest axis. All keep that one lattice. Each method's own would change its values. There is no dispersion term, spin–orbit coupling, temperature or zero-point expansion of the lattice.", "lab_check": "For modes of heavier atoms, r²SCAN passed a check against 45 measured lines in semiconductors, with none in an oxide. It found no mode for one. Its harmonic values of the rest were 2.0% off on average and 9% at worst, and its changes between defects in one host were 8% off, with the right sign in 269 of the 270 that were over 3%. HSE06 was about 2% off, and PBEsol and RPBE 3 to 4% too low. Over both H and heavier atoms, 45 isotope shifts were 4.6% off. Most of the measured lines were read in abstracts, reviews and tables, and no mode in a gap of the host's bands was among them.", "known_error": "In 95 defects in oxides, nitrides and other crystals with wide gaps, a cell of about twice this size changed local modes by 0.5% on average and 2.6% at most, but for one that relaxed otherwise. A 2×2×2 k-mesh changed those of about 120 defects by 0.2% on average and 3% at most. Harder PAW files at 950 eV changed 115 defects' modes by 0.5% on average and 7% at most. Moving every atom changed three defects' by at most 0.2%. A mode near a band's edge can count as local in one cell and not in another, and one can be missed if it's weakly localised, above all in a gap, or if it lies mostly on a displaced neighbour. Under 1,000 cm⁻¹ HSE06's values, which come from its forces, are now and then rough. ", "definitions": "A local mode here lies outside the perfect crystal's phonon bands (over 1% above their top, or in a gap and 2.5% clear of them), and has at least 30% of its kinetic energy on the light atoms and their neighbours. The defect's other atoms may have modes of their own, which are given apart, and only where they were calculated and lie over 2% above the bands. The point group is that of the atoms within about 3 Å of the defect, to 0.05 Å. Modes that it makes degenerate are given as one, at their mean, since the cell's shape and its k-points can split them, and can lower the point group too. Wavenumbers are harmonic unless they're called anharmonic, and are for each element's commonest isotope. Whether a mode shows in infrared absorption or Raman scattering isn't calculated. A light atom's force constants and own wavenumbers are with every other atom held, along its three principal axes, and aren't lines of a spectrum. Its quartiles are those of the wavenumbers among which its kinetic energy along that axis is shared once all atoms move. Inside the host's bands these are rough, since they rest mostly on the perfect crystal's force constants, and are no sharp lines. A small v is a vacancy.", "structure_in_r²SCAN": {"shape": "One Ti lies on a 4-fold site of Si, with 4 C at 1.99 to 2.04 Å. One P lies on a 4-fold site of Si, with 4 C at 1.78 to 1.83 Å. Those two atoms are 3.12 Å apart.", "point_group": "C1", "atoms_Å": {"P#1": "0.000 0.000 0.000", "C#2": "-1.390 0.910 -0.639", "C#3": "1.486 0.848 -0.597", "C#4": "-0.030 -1.722 -0.600", "C#5": "-0.024 -0.011 1.831", "Ti#6": "-3.116 -0.015 -0.054"}, "largest_force_left_eV/Å": 0.006}, "electrons_in_r²SCAN": {"net_spin_μB": 0, "least_gap_within_one_spin_at_the_k_point_eV": 2.65, "energies_of_other_net_spins_above_it_unrelaxed_eV": {"2 μB": 2.68}}, "top_of_the_host's_phonon_bands_in_r²SCAN": "956 cm⁻¹, from the force constants of a perfect cell of 160 sites. Those lack the long-range field of the longest longitudinal optical waves, which may lie higher, or in a gap. Without that field a gap among the optical bands can also close, and a mode in it then isn't listed.", "local_modes": "In r²SCAN none was found about P#1, whose motion is shared among the host's own modes, or only weakly localised.", "light_atoms_in_r²SCAN": [{"atom": "P#1", "neighbours_Å": {"C#2": 1.78, "C#3": 1.812, "C#4": 1.824, "C#5": 1.831}, "principal_axes": [{"axis": "-0.86 0.43 -0.25", "force_constant_eV/Å²": 32.1, "own_wavenumber_cm⁻¹": 531, "quartiles_cm⁻¹": [370, 440, 580]}, {"axis": "0.43 0.90 0.06", "force_constant_eV/Å²": 30.0, "own_wavenumber_cm⁻¹": 513, "quartiles_cm⁻¹": [340, 440, 580]}, {"axis": "-0.25 0.06 0.97", "force_constant_eV/Å²": 29.2, "own_wavenumber_cm⁻¹": 507, "quartiles_cm⁻¹": [330, 420, 570]}]}], "own_wavenumber_of_P#1_along_its_stiffest_axis": {"by_method_cm⁻¹": {"r²SCAN": 531, "HSE06": 540, "PBEsol": 524, "RPBE": 525}, "methods'_range_as_%_of_their_mean": 3.0}, "bonds_by_method_Å": {"mean from P#1 to C#2, C#3, C#4 and C#5": {"r²SCAN": 1.812, "HSE06": 1.81, "PBEsol": 1.81, "RPBE": 1.814}}, "host_crystal": {"primitive_cell_Å": ["3.0779 0.0000 0.0000", "-1.5390 2.6655 0.0000", "0.0000 0.0000 10.0772"], "supercell_matrices": {"96 sites": [[4, 2, 0], [-2, 2, 0], [1, 2, 1]]}}, "run_times": ["r²SCAN relaxation, force constants and local modes, in VASP, in the small cell (96 atoms): 838 s on 16 vCPUs (AMD EPYC).", "HSE06 relaxation and displacements, in VASP, in the small cell (96 atoms): 617 s on 32 vCPUs (AMD EPYC).", "PBEsol relaxation and displacements, in VASP, in the small cell (96 atoms): 191 s on 16 vCPUs (Intel Xeon).", "RPBE relaxation and displacements, in VASP, in the small cell (96 atoms): 135 s on 16 vCPUs (AMD EPYC).", "r²SCAN single point at another spin, in VASP, in the small cell (96 atoms): 152 s on 16 vCPUs (AMD EPYC)."]}